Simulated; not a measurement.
{"material": "C2/m CuAl(001) on P4/nmm SrHCl(001)", "family": "metals on semiconductors and insulators", "design": {"substrate": "SrHCl", "film": "CuAl", "fit": 1}, "method": "One abrupt interface between two stoichiometric slabs in vacuum, at 0 K, with the film strained to the substrate. Indices are on the axes of each space group's standard setting. Each crystal was relaxed beforehand in r²SCAN+rVV10 in VASP. The learned potential PET-MAD ranked its faces and endings, and with D3 chose the arrangement, and but for magnetic metals and some other magnets set the film's thinning and inner displacements and each slab's far face, which DFT holds as they are. r²SCAN+rVV10 in our DFT code (PAW, 480 eV, dipole correction) relaxed up to 6 Å on each side of the interface, and the same atoms of each slab alone, for up to three pairs of endings. The values are those of the pair with the highest work of separation less the cost of its two cuts, which is the potential's less what the bare slabs gain in DFT. Band edges are those of the unstrained bulk crystals in HSE06, plus any spin–orbit shift from r²SCAN in VASP, lined up by the atoms' potentials in each slab's middle, and followed to the interface along any field there.", "check_against_measurements": {"summary": "The barriers were compared with published measurements on 249 pairs, whatever face was measured and with a pair's two barriers related by its measured gap, and were 0.45 eV off for electrons and 0.53 for holes (root mean square), with the largest misses on wide gaps. Their differences between two substrates under one metal beat predicting none, though for electrons only narrowly without the gaps of over 5 eV, but those between two metals on one substrate didn't: they were 0.44 eV off against 0.38, though 70% of those measured at 0.2 eV or more had the right sign. The works were compared with those of 62 pairs, mostly from liquid drops on ceramics or glass and then raised by 28% (the median by which the solid metals' calculated surface energies exceed their liquids' measured surface tensions), and were 0.76 J/m² too high on average, most of all on nitrides, SiC and diamond, and their differences were worse than predicting none (1.04 against 0.54 J/m²). The dipole is unchecked. Where two metals' barriers were calculated to differ by 0.65 eV or more, the measured difference was typically a third of that, so a ranking of metals is the calculation's, and may not hold in real contacts. The 25 electron barriers that were calculated at 0.6 eV or less, with 1.5 eV or more for holes, were 0.5 eV too low on average. About a fifth of the library was added after this comparison: most of its magnets, ordered alloys and semimetals, every crystal of over 24 atoms, and those with Pr, Nd or a noble gas. Eleven electron barriers with those metals, seven of them Cr's, were then 0.77 eV off, or 0.43 without Cr on BN, which was 2.2 eV too low. Three more were stopped unfinished.", "properties": {"electron barrier": {"bar": "missed, with an error in a change of substrate of 0.63 eV, against a bar of 0.40 and 1.31 for predicting no change", "least_change_taken_as_resolved": "0.65 eV"}, "hole barrier": {"bar": "missed, with an error in a change of substrate of 0.80 eV, against a bar of 0.40 and 1.71 for predicting no change", "least_change_taken_as_resolved": "0.8 eV"}}, "failed": {"a barrier's change between two metals on one substrate": "an error of 0.44 eV, against a bar of 0.40 and 0.38 for predicting no change", "work of separation": "an error in a change of 1.04 J/m², against a bar of 0.45 and 0.54 for predicting no change"}}, "known_limit": "Against measurements of liquid metals on crystals with a gap, this method's works of separation did worse than predicting no change. They are those of ideal, clean faces, and can be many times the measured ones, above all on diamond, SiC and nitrides.", "warnings": ["Nothing tests how far the two crystals would react in time, or whether this interface could be grown. Other faces, endings or oxygen contents can give very different values."], "substrate": {"formula": "SrHCl", "space_group": "P4/nmm", "lattice_lengths_A": [4.085, 4.085, 6.942], "face": "(001)", "cells_in_the_ending": 1, "outer_planes_before_relaxing": "Cl, Sr at 1.0 Å, H₂ at 2.4 Å", "on_the_relaxed_bare_face": "each element's outermost atom lies at a depth of 0.0 Å for Cl, 1.1 Å for Sr and 2.5 Å for H", "hse06_gap_eV": 5.04, "r2scan_rvv10_gap_without_spin_orbit_coupling_eV": 4.34, "spin_orbit_coupling_included": true, "bare_ionisation_energy_eV": 6.93, "bare_electron_affinity_eV": 1.88}, "film": {"formula": "CuAl", "space_group": "C2/m", "lattice_lengths_A": [11.932, 4.062, 6.834], "face": "(001)", "cells_in_the_ending": 1, "outer_planes_before_relaxing": "Cu₂, Al₂ at 1.4 Å, Al at 1.7 Å, Cu₂ at 3.0 Å", "on_the_relaxed_bare_face": "each element's outermost atom lies at a depth of 0.0 Å for Cu and 1.0 Å for Al", "note": "The lattice lengths are the unstrained crystal's, and the bare levels the strained film's.", "bare_work_function_eV": 4.47}, "fit": "2 cells of CuAl(001) on 3 of SrHCl(001), with [010] along [100], in 50.1 Å² and 114 atoms; the film is strained by +2.7% and +0.5% in the plane and −1.2% along its normal", "values": {"electron_barrier_eV": 1.93, "hole_barrier_eV": 3.11, "work_of_separation_J_per_m2": 0.45, "shortest_distance_across_A": 2.42, "interface_dipole_eV": 0.66}, "standard_errors": {}, "definitions": {"electron_barrier_eV": "The substrate's conduction edge less the Fermi level.", "hole_barrier_eV": "The Fermi level less the substrate's valence edge.", "work_of_separation_J_per_m2": "The energy to part the interface into two relaxed slabs, with the film still strained.", "shortest_distance_across_A": "The shortest distance between an atom of the substrate and one of the film.", "interface_dipole_eV": "How far joining raises the film's levels against the substrate's, from where a common vacuum level puts them."}, "search": ["the learned potential PET-MAD, with D3's dispersion, relaxed 30 placings of 3 pairs of endings, and has a work of separation of 0.53 J/m² for this one", "SrHCl ends, before relaxing and in one cell of its face, in Cl, Sr at 1.0 Å, H₂ at 2.4 Å", "CuAl ends, before relaxing and in one cell of its face, in Cu₂, Al₂ at 1.4 Å, Al at 1.7 Å, Cu₂ at 3.0 Å"], "other_endings": ["in the same DFT with CuAl ending in CuAl₂, Cu₂ at 1.3 Å, Al₂ at 2.7 Å, which ranks 0.10 J/m² behind: electron barrier 1.53 eV, hole barrier 3.51 eV, dipole +0.63 eV and work of separation 0.37 J/m², with a bare work function of 4.04 eV for CuAl and Al–Cl nearest across (its joined cell's furthest atom, of Al, moved 0.48 Å)", "in the same DFT with CuAl ending in Cu₂, CuAl₂ at 1.3 Å, Cu₂ at 2.7 Å, which ranks 0.17 J/m² behind: electron barrier 2.20 eV, hole barrier 2.84 eV, dipole +0.73 eV and work of separation 0.43 J/m², with a bare work function of 4.81 eV for CuAl and Cu–Cl nearest across (its joined cell's furthest atom, of Cu, moved 0.40 Å)"], "bonding": "shortest distance across 2.42 Å (Cu–Cl, the film's atom first); contacts within 1.17 times their covalent radii and 0.7 Å of both atoms' shortest: Cu–Cl 4.0 per nm² at 2.42–2.46 Å, Cu–Sr 4.0 per nm² at 3.48–3.77 Å", "structure": {"cell_A": [[4.085, 0.0, 0.0], [0.0, 12.254, 0.0], [0.0, 0.0, 50.4]], "symbols": "Cl Sr H H Sr Cl Cl Sr H H Sr Cl Cl Sr H H Sr Cl Cl Sr H H Sr Cl Cl Sr H H Sr Cl Cl Sr H H Sr Cl Cl Sr H H Sr Cl Cl Sr H H Sr Cl Cl Sr H H Sr Cl Al Cu Al Cu Cu Al Al Al Cu Cu Al Cu Al Cu Cu Al Al Al Cu Cu Al Cu Al Cu Cu Al Al Al Cu Cu Al Cu Al Cu Cu Al Al Al Cu Cu Al Cu Al Cu Cu Al Al Al Cu Cu Al Cu Al Cu Cu Al Al Al Cu Cu", "substrate_atoms": 54, "positions_from_the_learned_potential_A": [[2.04, 0.0, 7.13], [0.0, 2.05, 8.24], [0.0, 0.0, 9.65], [2.04, 2.04, 9.65], [2.04, 0.0, 11.04], [0.0, 2.04, 12.09], [2.04, 0.0, 14.15], [0.0, 2.04, 15.19], [0.0, 0.0, 16.59], [2.04, 2.04, 16.59], [2.04, 0.0, 18.0], [0.0, 2.04, 19.04], [2.04, 0.0, 21.09], [0.0, 2.03, 22.14], [4.08, 12.24, 23.57], [2.04, 2.01, 23.53], [2.04, 0.0, 25.02], [4.08, 2.07, 25.83], [2.04, 4.09, 7.13], [0.0, 6.13, 8.24], [0.0, 4.09, 9.65], [2.04, 6.13, 9.65], [2.04, 4.09, 11.04], [0.0, 6.13, 12.09], [2.04, 4.08, 14.15], [0.0, 6.13, 15.19], [0.0, 4.08, 16.59], [2.04, 6.13, 16.59], [2.04, 4.08, 18.0], [0.0, 6.13, 19.04], [2.04, 4.08, 21.09], [0.0, 6.14, 22.15], [0.0, 4.05, 23.47], [2.04, 6.14, 23.48], [2.04, 4.12, 24.88], [0.01, 6.04, 25.79], [2.04, 8.17, 7.13], [0.0, 10.21, 8.24], [0.0, 8.17, 9.65], [2.04, 10.21, 9.65], [2.04, 8.17, 11.04], [0.0, 10.21, 12.09], [2.04, 8.17, 14.15], [0.0, 10.21, 15.19], [0.0, 8.17, 16.59], [2.04, 10.21, 16.59], [2.04, 8.17, 18.0], [0.0, 10.21, 19.04], [2.04, 8.17, 21.09], [0.0, 10.2, 22.17], [0.01, 8.19, 23.54], [2.04, 10.22, 23.57], [2.05, 8.13, 24.99], [0.01, 10.22, 25.93], [2.27, 9.97, 43.27], [0.23, 11.37, 43.25], [0.23, 6.62, 43.08], [0.23, 9.1, 42.15], [2.27, 7.53, 42.09], [0.23, 11.49, 40.8], [2.28, 9.41, 40.56], [0.23, 7.4, 40.31], [2.27, 11.35, 39.14], [0.23, 9.7, 39.08], [2.27, 5.98, 37.86], [0.23, 7.43, 37.82], [2.27, 8.89, 37.79], [2.27, 11.28, 36.57], [0.23, 9.64, 36.48], [0.23, 7.48, 35.28], [0.23, 11.56, 35.05], [2.27, 9.51, 34.82], [2.27, 7.35, 33.62], [0.23, 5.71, 33.53], [0.23, 8.11, 32.32], [2.27, 9.57, 32.28], [0.23, 11.01, 32.24], [2.26, 7.35, 31.04], [0.23, 5.7, 31.04], [2.27, 9.75, 29.72], [0.22, 7.43, 29.41], [0.24, 11.62, 29.31], [0.24, 9.46, 28.2], [2.26, 7.83, 28.32], [0.23, 3.84, 43.27], [2.27, 5.24, 43.25], [2.27, 0.5, 43.08], [2.27, 2.98, 42.15], [0.23, 1.41, 42.09], [2.27, 5.36, 40.8], [0.23, 3.28, 40.56], [2.27, 1.27, 40.31], [0.23, 5.23, 39.14], [2.27, 3.57, 39.08], [0.23, 12.11, 37.86], [2.27, 1.31, 37.82], [0.23, 2.76, 37.79], [0.23, 5.16, 36.57], [2.27, 3.51, 36.48], [2.27, 1.35, 35.28], [2.27, 5.43, 35.05], [0.23, 3.38, 34.82], [0.23, 1.22, 33.62], [2.27, 11.83, 33.53], [2.27, 1.98, 32.28], [0.23, 3.43, 32.31], [2.27, 4.89, 32.22], [0.23, 1.2, 31.02], [2.27, 11.82, 31.05], [0.2, 3.59, 29.8], [2.28, 1.13, 29.3], [2.26, 5.55, 29.29], [2.25, 3.32, 28.47], [0.24, 1.71, 28.21]], "relaxed_positions_A": [[2.04, 0.0, 7.13], [0.0, 2.05, 8.24], [0.0, 0.0, 9.65], [2.04, 2.04, 9.65], [2.04, 0.0, 11.04], [0.0, 2.04, 12.09], [2.04, 0.0, 14.15], [0.0, 2.04, 15.19], [0.0, 0.0, 16.59], [2.04, 2.04, 16.59], [2.04, 0.0, 18.0], [0.0, 2.04, 19.04], [2.04, 0.0, 21.09], [0.0, 2.03, 22.11], [4.09, 12.23, 23.54], [2.05, 2.02, 23.51], [2.05, -0.01, 24.94], [4.1, 2.05, 25.87], [2.04, 4.09, 7.13], [0.0, 6.13, 8.24], [0.0, 4.09, 9.65], [2.04, 6.13, 9.65], [2.04, 4.09, 11.04], [0.0, 6.13, 12.09], [2.04, 4.08, 14.15], [0.0, 6.13, 15.19], [0.0, 4.08, 16.59], [2.04, 6.13, 16.59], [2.04, 4.08, 18.0], [0.0, 6.13, 19.04], [2.04, 4.08, 21.09], [-0.0, 6.13, 22.12], [-0.0, 4.05, 23.46], [2.04, 6.13, 23.47], [2.04, 4.11, 24.84], [-0.0, 6.05, 25.83], [2.04, 8.17, 7.13], [0.0, 10.21, 8.24], [0.0, 8.17, 9.65], [2.04, 10.21, 9.65], [2.04, 8.17, 11.04], [0.0, 10.21, 12.09], [2.04, 8.17, 14.15], [0.0, 10.21, 15.19], [0.0, 8.17, 16.59], [2.04, 10.21, 16.59], [2.04, 8.17, 18.0], [0.0, 10.21, 19.04], [2.04, 8.17, 21.09], [0.0, 10.2, 22.13], [0.0, 8.18, 23.53], [2.05, 10.2, 23.55], [2.04, 8.12, 24.94], [0.02, 10.2, 25.97], [2.25, 10.02, 43.38], [0.21, 11.42, 43.36], [0.21, 6.67, 43.19], [0.21, 9.15, 42.26], [2.25, 7.58, 42.2], [0.21, 11.54, 40.91], [2.26, 9.46, 40.67], [0.21, 7.45, 40.42], [2.25, 11.4, 39.25], [0.21, 9.75, 39.19], [2.25, 6.04, 37.97], [0.21, 7.49, 37.93], [2.26, 8.94, 37.9], [2.25, 11.34, 36.68], [0.21, 9.69, 36.59], [0.21, 7.53, 35.39], [0.21, 11.61, 35.16], [2.26, 9.56, 34.93], [2.25, 7.4, 33.73], [0.21, 5.76, 33.64], [0.21, 8.14, 32.41], [2.25, 9.6, 32.37], [0.21, 11.07, 32.34], [2.25, 7.4, 31.15], [0.21, 5.73, 31.14], [2.25, 9.8, 29.79], [0.21, 7.43, 29.49], [0.21, 11.66, 29.4], [0.21, 9.47, 28.27], [2.25, 7.87, 28.4], [0.21, 3.89, 43.38], [2.25, 5.29, 43.36], [2.25, 0.55, 43.19], [2.25, 3.03, 42.26], [0.21, 1.46, 42.2], [2.25, 5.41, 40.91], [0.21, 3.33, 40.67], [2.25, 1.32, 40.42], [0.21, 5.28, 39.25], [2.25, 3.62, 39.19], [0.21, 12.16, 37.97], [2.25, 1.36, 37.93], [0.21, 2.81, 37.9], [0.21, 5.21, 36.68], [2.26, 3.56, 36.59], [2.25, 1.4, 35.39], [2.26, 5.48, 35.16], [0.21, 3.44, 34.93], [0.21, 1.28, 33.73], [2.25, 11.88, 33.64], [2.25, 2.0, 32.37], [0.21, 3.47, 32.39], [2.25, 4.94, 32.32], [0.21, 1.26, 31.11], [2.25, 11.85, 31.15], [0.21, 3.65, 29.85], [2.25, 1.15, 29.38], [2.25, 5.58, 29.41], [2.25, 3.34, 28.52], [0.22, 1.77, 28.3]], "largest_force_eV_per_A": 0.044}, "run_times": ["structure search with the learned potential PET-MAD and D3 (114 atoms): 244 s on 16 vCPUs (AMD EPYC).", "r²SCAN+rVV10 potentials and edges of a bulk crystal in our DFT code (6 atoms): 6 s on 16 vCPUs (AMD EPYC).", "HSE06 band edges of a bulk crystal in our DFT code (6 atoms): 14 s on 16 vCPUs (Intel Xeon).", "r²SCAN+rVV10 relaxation of a slab in our DFT code, 7 runs (54 to 114 atoms): 26 to 489 s each on 16 vCPUs (AMD EPYC, Intel Xeon).", "r²SCAN+rVV10 single point of a slab in our DFT code, 7 runs (54 to 114 atoms): 96 to 329 s each on 16 vCPUs (AMD EPYC, Intel Xeon)."]}